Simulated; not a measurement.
{"material": "Fm-3m Ca(111) on R-3m LiRhO₂(0001)", "family": "metals on semiconductors and insulators", "design": {"substrate": "LiRhO2", "film": "Ca", "fit": 1}, "method": "One abrupt interface between two stoichiometric slabs in vacuum, at 0 K, with the film strained to the substrate. Indices are on the axes of each space group's standard setting. Each crystal was relaxed beforehand in r²SCAN+rVV10 in VASP. The learned potential PET-MAD ranked its faces and endings, and with D3 chose the arrangement, and but for magnetic metals and some other magnets set the film's thinning and inner displacements and each slab's far face, which DFT holds as they are. r²SCAN+rVV10 in our DFT code (PAW, 480 eV, dipole correction) relaxed up to 6 Å on each side of the interface, and the same atoms of each slab alone, for up to three pairs of endings. The values are those of the pair with the highest work of separation less the cost of its two cuts, which is the potential's less what the bare slabs gain in DFT. Band edges are those of the unstrained bulk crystals in HSE06, plus any spin–orbit shift from r²SCAN in VASP, lined up by the atoms' potentials in each slab's middle, and followed to the interface along any field there.", "check_against_measurements": {"summary": "The barriers were compared with published measurements on 249 pairs, whatever face was measured and with a pair's two barriers related by its measured gap, and were 0.45 eV off for electrons and 0.53 for holes (root mean square), with the largest misses on wide gaps. Their differences between two substrates under one metal beat predicting none, though for electrons only narrowly without the gaps of over 5 eV, but those between two metals on one substrate didn't: they were 0.44 eV off against 0.38, though 70% of those measured at 0.2 eV or more had the right sign. The works were compared with those of 62 pairs, mostly from liquid drops on ceramics or glass and then raised by 28% (the median by which the solid metals' calculated surface energies exceed their liquids' measured surface tensions), and were 0.76 J/m² too high on average, most of all on nitrides, SiC and diamond, and their differences were worse than predicting none (1.04 against 0.54 J/m²). The dipole is unchecked. Where two metals' barriers were calculated to differ by 0.65 eV or more, the measured difference was typically a third of that, so a ranking of metals is the calculation's, and may not hold in real contacts. The 25 electron barriers that were calculated at 0.6 eV or less, with 1.5 eV or more for holes, were 0.5 eV too low on average. About a fifth of the library was added after this comparison: most of its magnets, ordered alloys and semimetals, every crystal of over 24 atoms, and those with Pr, Nd or a noble gas. Eleven electron barriers with those metals, seven of them Cr's, were then 0.77 eV off, or 0.43 without Cr on BN, which was 2.2 eV too low. Three more were stopped unfinished.", "properties": {"electron barrier": {"bar": "missed, with an error in a change of substrate of 0.63 eV, against a bar of 0.40 and 1.31 for predicting no change", "least_change_taken_as_resolved": "0.65 eV"}, "hole barrier": {"bar": "missed, with an error in a change of substrate of 0.80 eV, against a bar of 0.40 and 1.71 for predicting no change", "least_change_taken_as_resolved": "0.8 eV"}}, "failed": {"a barrier's change between two metals on one substrate": "an error of 0.44 eV, against a bar of 0.40 and 0.38 for predicting no change", "work of separation": "an error in a change of 1.04 J/m², against a bar of 0.45 and 0.54 for predicting no change"}}, "known_limit": "Against measurements of liquid metals on crystals with a gap, this method's works of separation did worse than predicting no change. They are those of ideal, clean faces, and can be many times the measured ones, above all on diamond, SiC and nitrides. Our DFT code often warns that a k-mesh, which is shifted off Γ, lacks the crystal's symmetry. For 107 bulk crystals with that warning, the HSE06 gaps were within 0.1 eV of VASP's. Its effect on the slabs is untested.", "warnings": ["Nothing tests how far the two crystals would react in time, or whether this interface could be grown. Other faces, endings or oxygen contents can give very different values."], "caution": "Some of these results are doubtful; see the notes after them.", "substrate": {"formula": "LiRhO2", "space_group": "R-3m", "lattice_lengths_A": [3.034, 3.034, 13.973], "face": "(0001)", "cells_in_the_ending": 2, "outer_planes_before_relaxing": "Li, O₂ at 1.2 Å, Rh₂ at 2.3 Å", "on_the_relaxed_bare_face": "each element's outermost atom lies at a depth of 0.0 Å for Li, 0.8 Å for O and 1.9 Å for Rh", "hse06_gap_eV": 3.38, "r2scan_rvv10_gap_without_spin_orbit_coupling_eV": 1.85, "spin_orbit_coupling_included": true, "bare_ionisation_energy_eV": 3.8, "bare_electron_affinity_eV": 0.42}, "film": {"formula": "Ca", "space_group": "Fm-3m", "lattice_lengths_A": [5.555, 5.555, 5.555], "face": "(111)", "cells_in_the_ending": 1, "outer_planes_before_relaxing": "Ca, Ca at 3.2 Å", "note": "The lattice lengths are the unstrained crystal's, and the bare levels the strained film's.", "bare_work_function_eV": 3.08}, "fit": "7 cells of Ca(111) on 12 of LiRhO₂(0001), with [2-31] along [1-100], in 95.7 Å² and 220 atoms; the film is strained by +1.1% and +1.1% in the plane and −0.3% along its normal", "values": {"electron_barrier_eV": 0.99, "hole_barrier_eV": 2.39, "work_of_separation_J_per_m2": 1.72, "shortest_distance_across_A": 2.18, "interface_dipole_eV": 1.67}, "standard_errors": {}, "definitions": {"electron_barrier_eV": "The substrate's conduction edge less the Fermi level.", "hole_barrier_eV": "The Fermi level less the substrate's valence edge.", "work_of_separation_J_per_m2": "The energy to part the interface into two relaxed slabs, with the film still strained.", "shortest_distance_across_A": "The shortest distance between an atom of the substrate and one of the film.", "interface_dipole_eV": "How far joining raises the film's levels against the substrate's, from where a common vacuum level puts them."}, "search": ["the learned potential PET-MAD, with D3's dispersion, relaxed 32 placings, and has a work of separation of 1.38 J/m² for this one", "LiRhO₂(0001) is made neutral by a partly filled outer plane, and ends, before relaxing and in 2 cells of its face, in Li, O₂ at 1.2 Å, Rh₂ at 2.3 Å"], "other_endings": [], "bonding": "shortest distance across 2.18 Å (Ca–O, the film's atom first); contacts within 1.17 times their covalent radii and 0.7 Å of both atoms' shortest: Ca–O 19.9 per nm² at 2.18–2.45 Å, Ca–Li 6.3 per nm² at 2.61–3.00 Å, Ca–Rh 3.1 per nm² at 2.85–2.98 Å", "structure": {"cell_A": [[9.103, 5.256, 0.0], [0.0, 10.511, 0.0], [0.0, 0.0, 43.2]], "symbols": "Li O O Rh Rh O O Li Li O O Rh Rh O O Li Li O O Rh Rh O O Li Li O O Rh Rh O O Li Li O O Rh Rh O O Li Li O O Rh Rh O O Li Li O O Rh Rh O O Li Li O O Rh Rh O O Li Li O O Rh Rh O O Li Li O O Rh Rh O O Li Li O O Rh Rh O O Li Li O O Rh Rh O O Li Li O O Rh Rh O O Li Li O O Rh Rh O O Li Li O O Rh Rh O O Li Li O O Rh Rh O O Li Li O O Rh Rh O O Li Li O O Rh Rh O O Li Li O O Rh Rh O O Li Li O O Rh Rh O O Li Li O O Rh Rh O O Li Li O O Rh Rh O O Li Li O O Rh Rh O O Li Li O O Rh Rh O O Li Ca Ca Ca Ca Ca Ca Ca Ca Ca Ca Ca Ca Ca Ca Ca Ca Ca Ca Ca Ca Ca Ca Ca Ca Ca Ca Ca Ca", "substrate_atoms": 192, "positions_from_the_learned_potential_A": [[0.0, 3.55, 7.39], [1.52, 2.68, 8.16], [9.1, 10.48, 8.24], [9.1, 7.0, 9.25], [1.52, 4.39, 9.33], [1.51, 0.91, 10.36], [9.1, 8.73, 10.39], [1.52, 2.63, 11.6], [0.01, 5.25, 11.62], [0.0, 1.75, 12.84], [1.52, 4.38, 12.84], [1.52, 11.39, 13.92], [0.0, 3.5, 13.92], [0.0, 5.26, 15.01], [1.52, 2.63, 15.01], [0.0, 1.75, 16.25], [1.52, 4.38, 16.25], [1.52, 11.39, 17.5], [0.0, 3.5, 17.5], [0.0, 5.26, 18.58], [1.52, 2.63, 18.58], [1.52, 4.38, 19.67], [0.0, 1.75, 19.67], [1.53, 11.38, 20.77], [9.1, 8.75, 20.76], [0.01, 5.26, 22.17], [1.55, 2.63, 22.13], [1.54, 4.37, 23.18], [0.01, 1.74, 23.15], [0.01, 3.5, 24.31], [1.51, 0.92, 24.27], [1.52, 2.64, 25.14], [0.0, 8.81, 7.39], [1.52, 7.93, 8.16], [9.1, 15.73, 8.24], [9.1, 12.26, 9.25], [1.52, 9.65, 9.33], [1.51, 6.17, 10.36], [9.1, 13.98, 10.39], [1.52, 7.89, 11.6], [0.01, 10.51, 11.62], [0.0, 7.01, 12.84], [1.52, 9.64, 12.84], [1.52, 6.13, 13.92], [0.0, 8.76, 13.92], [0.0, 10.51, 15.01], [1.52, 7.88, 15.01], [0.0, 7.01, 16.25], [1.52, 9.64, 16.25], [1.52, 6.13, 17.5], [0.0, 8.76, 17.5], [0.0, 10.51, 18.58], [1.52, 7.88, 18.58], [1.52, 9.64, 19.67], [0.0, 7.01, 19.67], [1.5, 6.14, 20.77], [9.1, 14.04, 20.78], [0.01, 10.46, 22.18], [1.51, 7.86, 22.23], [1.51, 9.63, 23.25], [0.01, 6.98, 23.27], [0.01, 8.7, 24.51], [1.56, 6.08, 24.39], [1.67, 7.78, 25.15], [3.03, 8.81, 7.39], [4.55, 7.93, 8.16], [3.03, 10.48, 8.24], [3.03, 7.0, 9.25], [4.55, 9.65, 9.33], [4.55, 6.17, 10.36], [3.03, 8.73, 10.39], [4.56, 7.89, 11.6], [3.04, 10.51, 11.62], [3.03, 7.01, 12.84], [4.55, 9.64, 12.84], [4.55, 6.13, 13.92], [3.03, 8.76, 13.92], [3.03, 10.51, 15.01], [4.55, 7.88, 15.01], [3.03, 7.01, 16.25], [4.55, 9.64, 16.25], [4.55, 6.13, 17.5], [3.03, 8.76, 17.5], [3.03, 10.51, 18.58], [4.55, 7.88, 18.58], [4.55, 9.64, 19.67], [3.03, 7.01, 19.67], [4.52, 6.15, 20.75], [3.05, 8.78, 20.78], [3.0, 10.49, 22.17], [4.52, 7.88, 22.16], [4.54, 9.63, 23.2], [3.06, 6.99, 23.22], [3.06, 8.76, 24.39], [4.59, 6.13, 24.39], [4.58, 7.86, 25.34], [3.03, 3.55, 7.39], [4.55, 2.68, 8.16], [3.03, 5.22, 8.24], [3.03, 12.26, 9.25], [4.55, 4.39, 9.33], [4.55, 11.42, 10.36], [3.03, 3.47, 10.39], [4.56, 2.63, 11.6], [3.04, 5.25, 11.62], [3.03, 12.26, 12.84], [4.55, 4.38, 12.84], [4.55, 11.39, 13.92], [3.03, 3.5, 13.92], [3.03, 5.26, 15.01], [4.55, 13.14, 15.01], [3.03, 12.26, 16.25], [4.55, 4.38, 16.25], [4.55, 11.39, 17.5], [3.03, 3.5, 17.5], [3.03, 5.26, 18.58], [4.55, 13.14, 18.58], [4.55, 4.38, 19.67], [3.03, 12.26, 19.67], [4.58, 11.39, 20.76], [3.01, 3.49, 20.76], [3.07, 5.26, 22.17], [4.59, 13.14, 22.16], [4.58, 4.37, 23.2], [3.05, 12.26, 23.18], [3.07, 3.49, 24.34], [4.54, 11.38, 24.39], [4.56, 13.11, 25.32], [6.07, 8.81, 7.39], [7.58, 7.93, 8.16], [6.07, 10.48, 8.24], [6.07, 7.0, 9.25], [7.58, 9.65, 9.33], [7.58, 6.17, 10.36], [6.07, 8.73, 10.39], [7.59, 7.89, 11.6], [6.07, 10.51, 11.62], [6.07, 7.01, 12.84], [7.59, 9.64, 12.84], [7.59, 6.13, 13.92], [6.07, 8.76, 13.92], [6.07, 10.51, 15.01], [7.59, 7.88, 15.01], [6.07, 7.01, 16.25], [7.59, 9.64, 16.25], [7.59, 6.13, 17.5], [6.07, 8.76, 17.5], [6.07, 10.51, 18.58], [7.59, 7.88, 18.58], [7.59, 9.64, 19.67], [6.07, 7.01, 19.67], [7.57, 6.14, 20.76], [6.09, 8.76, 20.77], [6.06, 10.5, 22.15], [7.57, 7.88, 22.12], [7.58, 9.63, 23.17], [6.07, 7.0, 23.17], [6.04, 8.75, 24.32], [7.6, 6.17, 24.28], [7.56, 7.91, 25.02], [6.07, 3.55, 7.39], [7.58, 13.19, 8.16], [6.07, 5.22, 8.24], [6.07, 12.26, 9.25], [7.58, 4.39, 9.33], [7.58, 11.42, 10.36], [6.07, 13.98, 10.39], [7.59, 13.14, 11.6], [6.07, 5.25, 11.62], [6.07, 12.26, 12.84], [7.59, 14.89, 12.84], [7.59, 11.39, 13.92], [6.07, 14.01, 13.92], [6.07, 5.26, 15.01], [7.59, 13.14, 15.01], [6.07, 12.26, 16.25], [7.59, 14.89, 16.25], [7.59, 11.39, 17.5], [6.07, 14.01, 17.5], [6.07, 5.26, 18.58], [7.59, 13.14, 18.58], [7.59, 14.89, 19.67], [6.07, 12.26, 19.67], [7.59, 11.4, 20.76], [6.04, 3.52, 20.77], [6.11, 5.22, 22.17], [7.62, 13.11, 22.22], [7.62, 14.88, 23.24], [6.07, 12.23, 23.21], [6.06, 13.98, 24.35], [7.56, 11.33, 24.38], [7.47, 13.03, 25.13], [3.54, 7.63, 35.81], [4.41, 12.13, 32.68], [3.83, 9.79, 29.38], [6.03, 10.41, 26.02], [0.94, 4.62, 35.81], [1.81, 9.13, 32.68], [1.45, 6.72, 29.38], [3.11, 5.2, 25.96], [8.74, 13.63, 35.81], [0.51, 2.37, 32.68], [0.16, 10.49, 30.04], [2.82, 10.62, 25.88], [6.14, 10.63, 35.81], [7.01, 4.62, 32.68], [6.48, 13.01, 29.07], [0.07, 9.03, 26.94], [4.84, 3.87, 35.81], [5.71, 8.38, 32.68], [5.36, 6.23, 29.36], [8.67, 7.27, 27.58], [2.24, 11.38, 35.81], [3.11, 5.37, 32.68], [2.65, 3.02, 29.11], [6.28, 5.23, 25.82], [7.44, 6.88, 35.81], [8.31, 11.38, 32.68], [7.65, 9.51, 29.72], [0.01, 5.26, 25.98]], "relaxed_positions_A": [[0.0, 3.55, 7.39], [1.52, 2.68, 8.16], [9.1, 10.48, 8.24], [9.1, 7.0, 9.25], [1.52, 4.39, 9.33], [1.51, 0.91, 10.36], [9.1, 8.73, 10.39], [1.52, 2.63, 11.6], [0.01, 5.25, 11.62], [0.0, 1.75, 12.84], [1.52, 4.38, 12.84], [1.52, 11.39, 13.92], [0.0, 3.5, 13.92], [0.0, 5.26, 15.01], [1.52, 2.63, 15.01], [0.0, 1.75, 16.25], [1.52, 4.38, 16.25], [1.52, 11.39, 17.5], [0.0, 3.5, 17.5], [0.0, 5.26, 18.58], [1.52, 2.63, 18.58], [1.52, 4.38, 19.67], [0.0, 1.75, 19.67], [1.61, 11.3, 20.98], [9.1, 8.68, 20.83], [-0.01, 4.94, 22.0], [1.55, 2.6, 22.14], [1.52, 4.36, 23.19], [-0.0, 1.75, 23.2], [-0.0, 3.5, 24.38], [1.5, 1.0, 24.33], [1.55, 2.71, 25.18], [0.0, 8.81, 7.39], [1.52, 7.93, 8.16], [9.1, 15.73, 8.24], [9.1, 12.26, 9.25], [1.52, 9.65, 9.33], [1.51, 6.17, 10.36], [9.1, 13.98, 10.39], [1.52, 7.89, 11.6], [0.01, 10.51, 11.62], [0.0, 7.01, 12.84], [1.52, 9.64, 12.84], [1.52, 6.13, 13.92], [0.0, 8.76, 13.92], [0.0, 10.51, 15.01], [1.52, 7.88, 15.01], [0.0, 7.01, 16.25], [1.52, 9.64, 16.25], [1.52, 6.13, 17.5], [0.0, 8.76, 17.5], [0.0, 10.51, 18.58], [1.52, 7.88, 18.58], [1.52, 9.64, 19.67], [0.0, 7.01, 19.67], [1.39, 6.11, 20.96], [9.11, 14.04, 21.01], [0.01, 10.45, 22.29], [1.48, 7.89, 22.32], [1.39, 9.58, 23.54], [-0.02, 7.07, 23.47], [1.47, 6.88, 26.95], [1.57, 6.03, 24.34], [1.72, 7.67, 25.23], [3.03, 8.81, 7.39], [4.55, 7.93, 8.16], [3.03, 10.48, 8.24], [3.03, 7.0, 9.25], [4.55, 9.65, 9.33], [4.55, 6.17, 10.36], [3.03, 8.73, 10.39], [4.56, 7.89, 11.6], [3.04, 10.51, 11.62], [3.03, 7.01, 12.84], [4.55, 9.64, 12.84], [4.55, 6.13, 13.92], [3.03, 8.76, 13.92], [3.03, 10.51, 15.01], [4.55, 7.88, 15.01], [3.03, 7.01, 16.25], [4.55, 9.64, 16.25], [4.55, 6.13, 17.5], [3.03, 8.76, 17.5], [3.03, 10.51, 18.58], [4.55, 7.88, 18.58], [4.55, 9.64, 19.67], [3.03, 7.01, 19.67], [4.48, 6.15, 20.84], [3.01, 8.9, 20.99], [3.29, 10.69, 22.05], [4.51, 7.96, 22.2], [4.54, 9.69, 23.27], [3.04, 7.01, 23.25], [3.1, 8.73, 24.49], [4.57, 6.16, 24.54], [4.61, 7.88, 25.4], [3.03, 3.55, 7.39], [4.55, 2.68, 8.16], [3.03, 5.22, 8.24], [3.03, 12.26, 9.25], [4.55, 4.39, 9.33], [4.55, 11.42, 10.36], [3.03, 3.47, 10.39], [4.56, 2.63, 11.6], [3.04, 5.25, 11.62], [3.03, 12.26, 12.84], [4.55, 4.38, 12.84], [4.55, 11.39, 13.92], [3.03, 3.5, 13.92], [3.03, 5.26, 15.01], [4.55, 13.14, 15.01], [3.03, 12.26, 16.25], [4.55, 4.38, 16.25], [4.55, 11.39, 17.5], [3.03, 3.5, 17.5], [3.03, 5.26, 18.58], [4.55, 13.14, 18.58], [4.55, 4.38, 19.67], [3.03, 12.26, 19.67], [4.61, 11.41, 20.84], [3.03, 3.49, 20.85], [3.02, 5.28, 22.17], [4.59, 13.21, 22.18], [4.54, 4.43, 23.25], [3.06, 12.3, 23.23], [3.06, 3.56, 24.48], [4.52, 11.44, 24.54], [4.5, 13.17, 25.44], [6.07, 8.81, 7.39], [7.58, 7.93, 8.16], [6.07, 10.48, 8.24], [6.07, 7.0, 9.25], [7.58, 9.65, 9.33], [7.58, 6.17, 10.36], [6.07, 8.73, 10.39], [7.59, 7.89, 11.6], [6.07, 10.51, 11.62], [6.07, 7.01, 12.84], [7.59, 9.64, 12.84], [7.59, 6.13, 13.92], [6.07, 8.76, 13.92], [6.07, 10.51, 15.01], [7.59, 7.88, 15.01], [6.07, 7.01, 16.25], [7.59, 9.64, 16.25], [7.59, 6.13, 17.5], [6.07, 8.76, 17.5], [6.07, 10.51, 18.58], [7.59, 7.88, 18.58], [7.59, 9.64, 19.67], [6.07, 7.01, 19.67], [7.48, 6.05, 20.96], [6.07, 8.75, 20.86], [6.06, 10.53, 22.2], [7.53, 7.88, 22.15], [7.58, 9.64, 23.21], [6.03, 7.03, 23.23], [6.04, 8.78, 24.48], [7.59, 6.24, 24.33], [7.56, 7.93, 25.13], [6.07, 3.55, 7.39], [7.58, 13.19, 8.16], [6.07, 5.22, 8.24], [6.07, 12.26, 9.25], [7.58, 4.39, 9.33], [7.58, 11.42, 10.36], [6.07, 13.98, 10.39], [7.59, 13.14, 11.6], [6.07, 5.25, 11.62], [6.07, 12.26, 12.84], [7.59, 14.89, 12.84], [7.59, 11.39, 13.92], [6.07, 14.01, 13.92], [6.07, 5.26, 15.01], [7.59, 13.14, 15.01], [6.07, 12.26, 16.25], [7.59, 14.89, 16.25], [7.59, 11.39, 17.5], [6.07, 14.01, 17.5], [6.07, 5.26, 18.58], [7.59, 13.14, 18.58], [7.59, 14.89, 19.67], [6.07, 12.26, 19.67], [7.71, 11.37, 20.96], [6.09, 3.62, 20.98], [5.81, 5.43, 22.04], [7.59, 13.14, 22.3], [7.67, 14.85, 23.46], [6.04, 12.27, 23.26], [5.98, 14.01, 24.42], [7.49, 11.33, 24.47], [7.36, 13.04, 25.21], [3.6, 7.54, 35.84], [4.47, 12.04, 32.71], [3.86, 9.81, 29.44], [6.0, 10.45, 26.04], [1.0, 4.53, 35.84], [1.87, 9.04, 32.71], [1.61, 6.55, 29.16], [3.04, 5.34, 26.08], [8.8, 13.54, 35.84], [0.57, 2.28, 32.71], [0.15, 10.37, 30.09], [2.77, 10.58, 25.83], [6.2, 10.54, 35.84], [7.07, 4.53, 32.71], [6.48, 12.96, 29.2], [0.2, 8.68, 27.09], [4.9, 3.78, 35.84], [5.77, 8.29, 32.71], [5.55, 6.18, 29.41], [9.03, 7.15, 27.56], [2.3, 11.29, 35.84], [3.17, 5.28, 32.71], [2.79, 2.97, 29.36], [6.35, 5.21, 25.85], [7.5, 6.79, 35.84], [8.37, 11.29, 32.71], [7.71, 9.43, 29.65], [0.03, 5.4, 25.93]], "largest_force_eV_per_A": 0.065}, "notes_on_the_results": {"warnings": ["LiRhO₂'s bare levels, and so the dipole, are those of its partly filled plane, and may be far from a real surface's. So may the line-up, where the crystals hardly bond.", "The joined cell has rearranged, moving an atom of O in LiRhO₂ by 3.5 Å and an atom of Ca in Ca by 2.3 Å, and another search could end elsewhere.", "The crystals have begun to react or mix, and the values include that. These atoms have lost at least half of their shortest bonds to their own crystal, and are bonded to the other: 1 O of LiRhO₂ (from Rh to Ca).", "In the joined cell, through much of the slab of Ca, some distances between neighbours have changed by about 0.4 Å beyond any strain, so it may no longer have the structure that is named."]}, "run_times": ["structure search with the learned potential PET-MAD and D3 (220 atoms): 408 s on 16 vCPUs (Intel Xeon).", "r²SCAN+rVV10 potentials and edges of a bulk crystal in our DFT code (4 atoms): 7 s on 16 vCPUs (AMD EPYC).", "HSE06 band edges of a bulk crystal in our DFT code (4 atoms): 5 s on 16 vCPUs (AMD EPYC).", "r²SCAN+rVV10 relaxation of a slab in our DFT code, 2 runs (192 to 220 atoms): 159 to 2,141 s each on 16 vCPUs (Intel Xeon).", "r²SCAN+rVV10 single point of a slab in our DFT code (220 atoms): 269 s on 60 vCPUs (AMD EPYC).", "r²SCAN+rVV10 single point of a slab in our DFT code (192 atoms): 312 s on 16 vCPUs (Intel Xeon).", "r²SCAN+rVV10 relaxation of a slab in our DFT code (28 atoms): 56 s on 16 vCPUs (Intel Xeon).", "r²SCAN+rVV10 single point of a slab in our DFT code (28 atoms): 112 s on 16 vCPUs (Intel Xeon)."]}